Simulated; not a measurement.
{"material": "P6₃/mmc Zr(10-11) on F-43m LuNiSb(110)", "family": "metals on semiconductors and insulators", "design": {"substrate": "LuNiSb", "film": "Zr", "fit": 1}, "method": "One abrupt interface between two stoichiometric slabs in vacuum, at 0 K, with the film strained to the substrate. Indices are on the axes of each space group's standard setting. Each crystal was relaxed beforehand in r²SCAN+rVV10 in VASP. The learned potential PET-MAD ranked its faces and endings, and with D3 chose the arrangement, and but for magnetic metals and some other magnets set the film's thinning and inner displacements and each slab's far face, which DFT holds as they are. r²SCAN+rVV10 in our DFT code (PAW, 480 eV, dipole correction) relaxed up to 6 Å on each side of the interface, and the same atoms of each slab alone, for up to three pairs of endings. The values are those of the pair with the highest work of separation less the cost of its two cuts, which is the potential's less what the bare slabs gain in DFT. Band edges are those of the unstrained bulk crystals in HSE06, plus any spin–orbit shift from r²SCAN in VASP, lined up by the atoms' potentials in each slab's middle, and followed to the interface along any field there.", "check_against_measurements": {"summary": "The barriers were compared with published measurements on 249 pairs, whatever face was measured and with a pair's two barriers related by its measured gap, and were 0.45 eV off for electrons and 0.53 for holes (root mean square), with the largest misses on wide gaps. Their differences between two substrates under one metal beat predicting none, though for electrons only narrowly without the gaps of over 5 eV, but those between two metals on one substrate didn't: they were 0.44 eV off against 0.38, though 70% of those measured at 0.2 eV or more had the right sign. The works were compared with those of 62 pairs, mostly from liquid drops on ceramics or glass and then raised by 28% (the median by which the solid metals' calculated surface energies exceed their liquids' measured surface tensions), and were 0.76 J/m² too high on average, most of all on nitrides, SiC and diamond, and their differences were worse than predicting none (1.04 against 0.54 J/m²). The dipole is unchecked. Where two metals' barriers were calculated to differ by 0.65 eV or more, the measured difference was typically a third of that, so a ranking of metals is the calculation's, and may not hold in real contacts. The 25 electron barriers that were calculated at 0.6 eV or less, with 1.5 eV or more for holes, were 0.5 eV too low on average. About a fifth of the library was added after this comparison: most of its magnets, ordered alloys and semimetals, every crystal of over 24 atoms, and those with Pr, Nd or a noble gas. Eleven electron barriers with those metals, seven of them Cr's, were then 0.77 eV off, or 0.43 without Cr on BN, which was 2.2 eV too low. Three more were stopped unfinished.", "properties": {"electron barrier": {"bar": "missed, with an error in a change of substrate of 0.63 eV, against a bar of 0.40 and 1.31 for predicting no change", "least_change_taken_as_resolved": "0.65 eV"}, "hole barrier": {"bar": "missed, with an error in a change of substrate of 0.80 eV, against a bar of 0.40 and 1.71 for predicting no change", "least_change_taken_as_resolved": "0.8 eV"}}, "failed": {"a barrier's change between two metals on one substrate": "an error of 0.44 eV, against a bar of 0.40 and 0.38 for predicting no change", "work of separation": "an error in a change of 1.04 J/m², against a bar of 0.45 and 0.54 for predicting no change"}}, "known_limit": "Against measurements of liquid metals on crystals with a gap, this method's works of separation did worse than predicting no change. They are those of ideal, clean faces, and can be many times the measured ones, above all on diamond, SiC and nitrides. Where our DFT code holds a lanthanide's 4f shell in the core, it uses pslibrary's PAW files with an added f projector. That projector was set by agreement with VASP, so a repeat in VASP isn't wholly independent.", "warnings": ["The 4f electrons of Lu are held in the core, as for a trivalent atom, by pslibrary's PAW files with an added f projector that was set by agreement with VASP.", "Nothing tests how far the two crystals would react in time, or whether this interface could be grown. Other faces, endings or oxygen contents can give very different values."], "caution": "Some of these results are doubtful; see the notes after them.", "substrate": {"formula": "LuNiSb", "space_group": "F-43m", "lattice_lengths_A": [6.199, 6.199, 6.199], "face": "(110)", "cells_in_the_ending": 1, "outer_planes_before_relaxing": "LuNiSb, LuNiSb at 2.2 Å", "on_the_relaxed_bare_face": "each element's outermost atom lies at a depth of 0.0 Å for Sb, 0.1 Å for Lu and 0.3 Å for Ni", "hse06_gap_eV": 0.34, "r2scan_rvv10_gap_without_spin_orbit_coupling_eV": 0.32, "spin_orbit_coupling_included": true, "bare_ionisation_energy_eV": 3.82, "bare_electron_affinity_eV": 3.48}, "film": {"formula": "Zr", "space_group": "P6_3/mmc", "lattice_lengths_A": [3.236, 3.236, 5.14], "face": "(10-11)", "cells_in_the_ending": 1, "outer_planes_before_relaxing": "Zr, Zr at 0.4 Å, Zr at 2.5 Å, Zr at 2.9 Å", "note": "The lattice lengths are the unstrained crystal's, and the bare levels the strained film's.", "bare_work_function_eV": 4.0}, "fit": "6 cells of Zr(10-11) on 4 of LuNiSb(110), with [1-10-1] along [1-1-2], in 108.7 Å² and 192 atoms; the film is strained by +0.0% and −4.4% in the plane and +2.4% along its normal", "values": {"electron_barrier_eV": 0.31, "hole_barrier_eV": 0.04, "work_of_separation_J_per_m2": 2.83, "shortest_distance_across_A": 2.53, "interface_dipole_eV": 0.22}, "standard_errors": {"electron_barrier_eV": 0.2, "hole_barrier_eV": 0.2, "interface_dipole_eV": 0.2}, "definitions": {"electron_barrier_eV": "The substrate's conduction edge less the Fermi level.", "hole_barrier_eV": "The Fermi level less the substrate's valence edge.", "work_of_separation_J_per_m2": "The energy to part the interface into two relaxed slabs, with the film still strained.", "shortest_distance_across_A": "The shortest distance between an atom of the substrate and one of the film.", "interface_dipole_eV": "How far joining raises the film's levels against the substrate's, from where a common vacuum level puts them.", "standard_errors": "Rough allowances for tied endings, a field in a slab, charge in r²SCAN's bands or a semimetal's gap on the k-mesh. They aren't statistical, and leave out the method's own error."}, "search": ["the learned potential PET-MAD, with D3's dispersion, relaxed 32 placings, and has a work of separation of 2.97 J/m² for this one", "LuNiSb ends, before relaxing and in one cell of its face, in LuNiSb, LuNiSb at 2.2 Å", "Zr ends, before relaxing and in one cell of its face, in Zr, Zr at 0.4 Å, Zr at 2.5 Å, Zr at 2.9 Å"], "other_endings": [], "bonding": "shortest distance across 2.53 Å (Zr–Ni, the film's atom first); contacts within 1.17 times their covalent radii and 0.7 Å of both atoms' shortest: Zr–Ni 9.2 per nm² at 2.53–3.14 Å, Zr–Sb 11.0 per nm² at 2.96–3.61 Å, Zr–Lu 9.2 per nm² at 3.09–3.83 Å", "structure": {"cell_A": [[4.383, 6.199, 0.0], [-13.149, 6.199, 0.0], [0.0, 0.0, 48.0]], "symbols": "Lu Ni Sb Lu Ni Sb Lu Ni Sb Lu Ni Sb Lu Ni Sb Lu Ni Sb Lu Ni Sb Lu Ni Sb Lu Ni Sb Lu Ni Sb Lu Ni Sb Lu Ni Sb Lu Ni Sb Lu Ni Sb Lu Ni Sb Lu Ni Sb Lu Ni Sb Lu Ni Sb Lu Ni Sb Lu Ni Sb Lu Ni Sb Lu Ni Sb Lu Ni Sb Lu Ni Sb Lu Ni Sb Lu Ni Sb Lu Ni Sb Lu Ni Sb Lu Ni Sb Lu Ni Sb Lu Ni Sb Lu Ni Sb Lu Ni Sb Lu Ni Sb Lu Ni Sb Lu Ni Sb Lu Ni Sb Lu Ni Sb Lu Ni Sb Lu Ni Sb Lu Ni Sb Lu Ni Sb Lu Ni Sb Lu Ni Sb Zr Zr Zr Zr Zr Zr Zr Zr Zr Zr Zr Zr Zr Zr Zr Zr Zr Zr Zr Zr Zr Zr Zr Zr Zr Zr Zr Zr Zr Zr Zr Zr Zr Zr Zr Zr Zr Zr Zr Zr Zr Zr Zr Zr Zr Zr Zr Zr Zr Zr Zr Zr Zr Zr Zr Zr Zr Zr Zr Zr", "substrate_atoms": 132, "positions_from_the_learned_potential_A": [[-8.77, 6.21, 6.77], [-6.57, 10.8, 6.92], [-8.77, 9.32, 6.68], [-6.57, 9.29, 8.95], [-8.77, 7.73, 8.97], [-6.57, 6.21, 8.96], [-8.77, 6.19, 11.16], [-6.57, 10.85, 11.15], [-8.77, 9.29, 11.15], [-6.57, 9.3, 13.34], [-8.77, 7.75, 13.34], [-6.57, 6.2, 13.34], [0.0, 0.0, 15.53], [-6.57, 10.85, 15.53], [-8.77, 9.3, 15.53], [-6.57, 9.3, 17.72], [-8.77, 7.75, 17.72], [-6.57, 6.2, 17.72], [-8.77, 6.2, 19.91], [-6.57, 10.85, 19.91], [-8.77, 9.3, 19.91], [-6.57, 9.3, 22.11], [-8.77, 7.75, 22.11], [-6.57, 6.2, 22.11], [-8.75, 6.21, 24.33], [-6.57, 10.85, 24.32], [-8.74, 9.3, 24.32], [-6.57, 9.35, 26.61], [-8.73, 7.75, 26.51], [-6.5, 6.19, 26.57], [-8.68, 6.17, 28.68], [-6.7, 11.1, 28.83], [-8.86, 9.32, 28.84], [-4.38, 6.21, 6.77], [-6.57, 4.6, 6.92], [-4.38, 9.32, 6.68], [-2.19, 9.29, 8.95], [-4.38, 7.73, 8.97], [-2.19, 6.21, 8.96], [-4.38, 6.19, 11.16], [-6.57, 4.65, 11.15], [-4.38, 9.29, 11.15], [-6.57, 3.1, 13.34], [-4.38, 7.75, 13.34], [-2.19, 6.2, 13.34], [-8.77, 6.2, 15.53], [-6.57, 4.65, 15.53], [-4.38, 9.3, 15.53], [-6.57, 3.1, 17.72], [-4.38, 7.75, 17.72], [-2.19, 6.2, 17.72], [-4.38, 6.2, 19.91], [-6.57, 4.65, 19.91], [-4.38, 9.3, 19.91], [-6.57, 3.1, 22.11], [-4.38, 7.75, 22.11], [-2.19, 6.2, 22.11], [-4.42, 6.2, 24.26], [-6.58, 4.65, 24.31], [-4.4, 9.31, 24.32], [-6.6, 3.14, 26.53], [-4.39, 7.75, 26.48], [-2.19, 6.27, 26.25], [-4.0, 5.91, 28.54], [-6.36, 4.6, 28.96], [-4.31, 9.17, 28.8], [0.0, 0.01, 6.77], [2.19, 4.6, 6.92], [-0.0, 3.12, 6.68], [-10.96, 9.29, 8.95], [-0.0, 1.53, 8.97], [-10.96, 6.21, 8.96], [-8.77, 12.39, 11.16], [2.19, 4.65, 11.15], [-0.0, 3.09, 11.15], [2.19, 3.1, 13.34], [-0.0, 1.55, 13.34], [-10.96, 6.2, 13.34], [-0.0, 6.2, 15.53], [2.19, 4.65, 15.53], [-0.0, 3.1, 15.53], [2.19, 3.1, 17.72], [-0.0, 1.55, 17.72], [-10.96, 6.2, 17.72], [0.0, 0.0, 19.91], [2.19, 4.65, 19.91], [-0.0, 3.1, 19.91], [2.19, 3.1, 22.11], [0.0, 1.55, 22.11], [-10.96, 6.2, 22.11], [-8.76, 12.39, 24.29], [2.2, 4.64, 24.28], [-0.02, 3.1, 24.31], [-10.93, 9.32, 26.48], [-0.02, 1.57, 26.43], [-10.96, 6.22, 26.5], [4.22, 6.24, 28.59], [2.12, 4.72, 28.67], [0.13, 2.97, 28.7], [0.0, 6.21, 6.77], [-2.19, 4.6, 6.92], [-4.38, 3.12, 6.68], [-2.19, 3.09, 8.95], [-0.0, 7.73, 8.97], [2.19, 6.21, 8.96], [-0.0, 6.19, 11.16], [-2.19, 4.65, 11.15], [-4.38, 3.09, 11.15], [-2.19, 3.1, 13.34], [0.0, 7.75, 13.34], [2.19, 6.2, 13.34], [-4.38, 6.2, 15.53], [-2.19, 4.65, 15.53], [-4.38, 3.1, 15.53], [-2.19, 3.1, 17.72], [0.0, 7.75, 17.72], [2.19, 6.2, 17.72], [-0.0, 6.2, 19.91], [-2.19, 4.65, 19.91], [-4.38, 3.1, 19.91], [-2.19, 3.1, 22.11], [-0.0, 7.75, 22.11], [2.19, 6.2, 22.11], [0.02, 6.18, 24.22], [-2.2, 4.62, 24.26], [-4.37, 3.11, 24.31], [-2.19, 3.18, 26.64], [0.0, 7.73, 26.38], [2.13, 6.21, 26.43], [-0.31, 5.91, 28.49], [-2.22, 3.52, 29.63], [-4.48, 2.75, 28.63], [-2.57, 6.58, 41.32], [-5.55, 5.54, 40.93], [-3.35, 4.66, 39.01], [-6.24, 3.62, 38.5], [-4.89, 5.71, 36.41], [-1.97, 4.85, 36.03], [-5.77, 3.84, 33.92], [-3.52, 6.13, 33.53], [-1.47, 5.2, 31.42], [-4.41, 4.22, 31.18], [-9.14, 9.68, 41.32], [1.03, 2.44, 40.93], [-9.93, 7.76, 39.01], [0.33, 0.52, 38.5], [1.68, 2.61, 36.41], [-8.55, 7.95, 36.03], [-12.31, 6.91, 33.87], [-10.18, 9.16, 33.51], [-8.12, 8.1, 31.51], [-10.96, 7.28, 30.86], [-1.84, 3.48, 41.32], [-4.82, 2.44, 40.93], [-2.62, 1.56, 39.01], [-1.13, 6.72, 38.5], [-4.16, 2.61, 36.41], [-1.24, 1.75, 36.03], [-0.65, 7.05, 33.78], [-2.8, 3.02, 33.52], [-0.65, 1.98, 31.46], [0.89, 7.32, 31.0], [-8.41, 6.58, 41.32], [-11.39, 5.54, 40.93], [-9.19, 4.66, 39.01], [-7.71, 9.81, 38.5], [-10.74, 5.71, 36.41], [-7.81, 4.85, 36.03], [-7.24, 10.0, 33.97], [-9.44, 6.02, 33.52], [-7.42, 5.02, 31.41], [-5.93, 10.31, 31.12], [3.28, 6.58, 41.32], [0.3, 5.54, 40.93], [2.49, 4.66, 39.01], [-0.4, 3.62, 38.5], [0.95, 5.71, 36.41], [-9.28, 11.05, 36.03], [0.07, 3.87, 33.94], [2.28, 6.09, 33.54], [-8.79, 11.23, 31.42], [1.46, 4.26, 31.11], [-3.3, 9.68, 41.32], [-6.28, 8.64, 40.93], [-4.08, 7.76, 39.01], [-6.97, 6.72, 38.5], [-5.62, 8.81, 36.41], [-2.7, 7.95, 36.03], [-6.48, 6.9, 33.94], [-4.26, 9.13, 33.49], [-2.21, 8.18, 30.89], [-5.22, 7.26, 31.15]], "relaxed_positions_A": [[-8.77, 6.21, 6.77], [-6.57, 10.8, 6.92], [-8.77, 9.32, 6.68], [-6.57, 9.29, 8.95], [-8.77, 7.73, 8.97], [-6.57, 6.21, 8.96], [-8.77, 6.19, 11.16], [-6.57, 10.85, 11.15], [-8.77, 9.29, 11.15], [-6.57, 9.3, 13.34], [-8.77, 7.75, 13.34], [-6.57, 6.2, 13.34], [0.0, 0.0, 15.53], [-6.57, 10.85, 15.53], [-8.77, 9.3, 15.53], [-6.57, 9.3, 17.72], [-8.77, 7.75, 17.72], [-6.57, 6.2, 17.72], [-8.77, 6.2, 19.91], [-6.57, 10.85, 19.91], [-8.77, 9.3, 19.91], [-6.57, 9.3, 22.11], [-8.77, 7.75, 22.11], [-6.57, 6.2, 22.11], [-8.75, 6.21, 24.33], [-6.56, 10.85, 24.32], [-8.74, 9.3, 24.32], [-6.56, 9.35, 26.6], [-8.72, 7.75, 26.52], [-6.5, 6.2, 26.55], [-8.66, 6.16, 28.68], [-6.68, 11.12, 28.8], [-8.83, 9.31, 28.83], [-4.38, 6.21, 6.77], [-6.57, 4.6, 6.92], [-4.38, 9.32, 6.68], [-2.19, 9.29, 8.95], [-4.38, 7.73, 8.97], [-2.19, 6.21, 8.96], [-4.38, 6.19, 11.16], [-6.57, 4.65, 11.15], [-4.38, 9.29, 11.15], [-6.57, 3.1, 13.34], [-4.38, 7.75, 13.34], [-2.19, 6.2, 13.34], [-8.77, 6.2, 15.53], [-6.57, 4.65, 15.53], [-4.38, 9.3, 15.53], [-6.57, 3.1, 17.72], [-4.38, 7.75, 17.72], [-2.19, 6.2, 17.72], [-4.38, 6.2, 19.91], [-6.57, 4.65, 19.91], [-4.38, 9.3, 19.91], [-6.57, 3.1, 22.11], [-4.38, 7.75, 22.11], [-2.19, 6.2, 22.11], [-4.42, 6.2, 24.26], [-6.58, 4.65, 24.32], [-4.4, 9.3, 24.32], [-6.59, 3.13, 26.52], [-4.38, 7.74, 26.48], [-2.2, 6.27, 26.23], [-3.99, 5.85, 28.54], [-6.4, 4.53, 29.01], [-4.3, 9.13, 28.8], [0.0, 0.01, 6.77], [2.19, 4.6, 6.92], [-0.0, 3.12, 6.68], [-10.96, 9.29, 8.95], [-0.0, 1.53, 8.97], [-10.96, 6.21, 8.96], [-8.77, 12.39, 11.16], [2.19, 4.65, 11.15], [-0.0, 3.09, 11.15], [2.19, 3.1, 13.34], [0.0, 1.55, 13.34], [-10.96, 6.2, 13.34], [0.0, 6.2, 15.53], [2.19, 4.65, 15.53], [0.0, 3.1, 15.53], [2.19, 3.1, 17.72], [0.0, 1.55, 17.72], [-10.96, 6.2, 17.72], [0.0, 0.0, 19.91], [2.19, 4.65, 19.91], [0.0, 3.1, 19.91], [2.19, 3.1, 22.11], [0.0, 1.55, 22.11], [-10.96, 6.2, 22.11], [-8.76, 12.39, 24.29], [2.21, 4.64, 24.29], [-0.01, 3.1, 24.3], [-10.92, 9.32, 26.49], [-0.01, 1.56, 26.42], [-10.95, 6.22, 26.49], [4.27, 6.22, 28.58], [2.13, 4.72, 28.71], [0.13, 2.94, 28.7], [0.0, 6.21, 6.77], [-2.19, 4.6, 6.92], [-4.38, 3.12, 6.68], [-2.19, 3.09, 8.95], [-0.0, 7.73, 8.97], [2.19, 6.21, 8.96], [-0.0, 6.19, 11.16], [-2.19, 4.65, 11.15], [-4.38, 3.09, 11.15], [-2.19, 3.1, 13.34], [0.0, 7.75, 13.34], [2.19, 6.2, 13.34], [-4.38, 6.2, 15.53], [-2.19, 4.65, 15.53], [-4.38, 3.1, 15.53], [-2.19, 3.1, 17.72], [0.0, 7.75, 17.72], [2.19, 6.2, 17.72], [0.0, 6.2, 19.91], [-2.19, 4.65, 19.91], [-4.38, 3.1, 19.91], [-2.19, 3.1, 22.11], [0.0, 7.75, 22.11], [2.19, 6.2, 22.11], [0.03, 6.18, 24.22], [-2.2, 4.62, 24.25], [-4.38, 3.1, 24.3], [-2.19, 3.14, 26.59], [0.0, 7.72, 26.37], [2.13, 6.21, 26.45], [-0.33, 5.88, 28.48], [-2.21, 3.52, 29.65], [-4.47, 2.73, 28.65], [-2.61, 6.59, 41.33], [-5.59, 5.55, 40.95], [-3.39, 4.67, 39.02], [-6.28, 3.63, 38.51], [-4.93, 5.72, 36.42], [-2.01, 4.86, 36.04], [-5.8, 3.88, 33.97], [-3.55, 6.14, 33.55], [-1.5, 5.23, 31.46], [-4.39, 4.2, 31.22], [-9.18, 9.69, 41.33], [0.99, 2.45, 40.95], [-9.96, 7.77, 39.02], [0.29, 0.53, 38.51], [1.64, 2.62, 36.42], [-8.58, 7.96, 36.04], [-12.37, 6.94, 33.92], [-10.2, 9.15, 33.52], [-8.12, 8.09, 31.53], [-10.98, 7.25, 30.86], [-1.87, 3.49, 41.33], [-4.86, 2.45, 40.95], [-2.66, 1.57, 39.02], [-1.17, 6.72, 38.51], [-4.2, 2.62, 36.42], [-1.28, 1.76, 36.04], [-0.7, 7.08, 33.82], [-2.84, 3.01, 33.56], [-0.7, 1.98, 31.47], [0.9, 7.29, 31.0], [-8.45, 6.59, 41.33], [-11.43, 5.55, 40.95], [-9.23, 4.67, 39.02], [-7.74, 9.82, 38.51], [-10.78, 5.72, 36.42], [-7.85, 4.86, 36.04], [-7.28, 10.02, 33.99], [-9.47, 6.04, 33.53], [-7.43, 5.1, 31.47], [-5.98, 10.29, 31.08], [3.24, 6.59, 41.33], [0.26, 5.55, 40.95], [2.45, 4.67, 39.02], [-0.44, 3.63, 38.51], [0.91, 5.72, 36.42], [-9.31, 11.06, 36.04], [0.04, 3.89, 33.97], [2.26, 6.09, 33.57], [-8.84, 11.29, 31.46], [1.42, 4.26, 31.14], [-3.34, 9.69, 41.33], [-6.32, 8.65, 40.95], [-4.12, 7.77, 39.02], [-7.01, 6.72, 38.51], [-5.66, 8.82, 36.42], [-2.74, 7.96, 36.04], [-6.51, 6.95, 33.97], [-4.29, 9.14, 33.49], [-2.18, 8.24, 30.92], [-5.2, 7.27, 31.14]], "largest_force_eV_per_A": 0.014}, "notes_on_the_results": {"warnings": ["The Fermi level has reached r²SCAN's own valence band, whose carriers hold it back, so the barriers are less sure. The edges are read just behind the relaxed atoms.", "The joined cell has rearranged, moving an atom of Ni in LuNiSb by 1.5 Å, and another search could end elsewhere."]}, "run_times": ["structure search with the learned potential PET-MAD and D3 (192 atoms): 348 s on 16 vCPUs (AMD EPYC).", "r²SCAN+rVV10 potentials and edges of a bulk crystal in our DFT code (3 atoms): 5 s on 16 vCPUs (AMD EPYC).", "HSE06 band edges of a bulk crystal in our DFT code (3 atoms): 75 s on 16 vCPUs (AMD EPYC).", "r²SCAN+rVV10 relaxation of a slab in our DFT code, 2 runs (132 to 192 atoms): 3,952 to 7,730 s each on 16 vCPUs (AMD EPYC).", "r²SCAN+rVV10 single point of a slab in our DFT code (192 atoms): 2,570 s on 60 vCPUs (Intel Xeon).", "r²SCAN+rVV10 single point of a slab in our DFT code (132 atoms): 2,173 s on 16 vCPUs (AMD EPYC).", "r²SCAN+rVV10 relaxation of a slab in our DFT code (60 atoms): 109 s on 16 vCPUs (AMD EPYC).", "r²SCAN+rVV10 single point of a slab in our DFT code (60 atoms): 41 s on 16 vCPUs (AMD EPYC)."]}